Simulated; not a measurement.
{"material": "P6/mmm CoSn(20-21) on Pa-3 MgTe₂(100)", "family": "metals on semiconductors and insulators", "design": {"substrate": "MgTe2", "film": "CoSn", "fit": 1}, "method": "One abrupt interface between two stoichiometric slabs in vacuum, at 0 K, with the film strained to the substrate. Indices are on the axes of each space group's standard setting. Each crystal was relaxed beforehand in r²SCAN+rVV10 in VASP. The learned potential PET-MAD ranked its faces and endings, and with D3 chose the arrangement, and but for magnetic metals and some other magnets set the film's thinning and inner displacements and each slab's far face, which DFT holds as they are. r²SCAN+rVV10 in our DFT code (PAW, 480 eV, dipole correction) relaxed up to 6 Å on each side of the interface, and the same atoms of each slab alone, for up to three pairs of endings. The values are those of the pair with the highest work of separation less the cost of its two cuts, which is the potential's less what the bare slabs gain in DFT. Band edges are those of the unstrained bulk crystals in HSE06, plus any spin–orbit shift from r²SCAN in VASP, lined up by the atoms' potentials in each slab's middle, and followed to the interface along any field there.", "check_against_measurements": {"summary": "The barriers were compared with published measurements on 249 pairs, whatever face was measured and with a pair's two barriers related by its measured gap, and were 0.45 eV off for electrons and 0.53 for holes (root mean square), with the largest misses on wide gaps. Their differences between two substrates under one metal beat predicting none, though for electrons only narrowly without the gaps of over 5 eV, but those between two metals on one substrate didn't: they were 0.44 eV off against 0.38, though 70% of those measured at 0.2 eV or more had the right sign. The works were compared with those of 62 pairs, mostly from liquid drops on ceramics or glass and then raised by 28% (the median by which the solid metals' calculated surface energies exceed their liquids' measured surface tensions), and were 0.76 J/m² too high on average, most of all on nitrides, SiC and diamond, and their differences were worse than predicting none (1.04 against 0.54 J/m²). The dipole is unchecked. Where two metals' barriers were calculated to differ by 0.65 eV or more, the measured difference was typically a third of that, so a ranking of metals is the calculation's, and may not hold in real contacts. The 25 electron barriers that were calculated at 0.6 eV or less, with 1.5 eV or more for holes, were 0.5 eV too low on average. About a fifth of the library was added after this comparison: most of its magnets, ordered alloys and semimetals, every crystal of over 24 atoms, and those with Pr, Nd or a noble gas. Eleven electron barriers with those metals, seven of them Cr's, were then 0.77 eV off, or 0.43 without Cr on BN, which was 2.2 eV too low. Three more were stopped unfinished.", "properties": {"electron barrier": {"bar": "missed, with an error in a change of substrate of 0.63 eV, against a bar of 0.40 and 1.31 for predicting no change", "least_change_taken_as_resolved": "0.65 eV"}, "hole barrier": {"bar": "missed, with an error in a change of substrate of 0.80 eV, against a bar of 0.40 and 1.71 for predicting no change", "least_change_taken_as_resolved": "0.8 eV"}}, "failed": {"a barrier's change between two metals on one substrate": "an error of 0.44 eV, against a bar of 0.40 and 0.38 for predicting no change", "work of separation": "an error in a change of 1.04 J/m², against a bar of 0.45 and 0.54 for predicting no change"}}, "known_limit": "Against measurements of liquid metals on crystals with a gap, this method's works of separation did worse than predicting no change. They are those of ideal, clean faces, and can be many times the measured ones, above all on diamond, SiC and nitrides.", "warnings": ["CoSn is taken to have no magnetic order, and so has no spin here, whether or not r²SCAN would give it a moment.", "Nothing tests how far the two crystals would react in time, or whether this interface could be grown. Other faces, endings or oxygen contents can give very different values."], "caution": "Some of these results are doubtful; see the notes after them.", "substrate": {"formula": "MgTe2", "space_group": "Pa-3", "lattice_lengths_A": [7.043, 7.043, 7.043], "face": "(100)", "cells_in_the_ending": 1, "outer_planes_before_relaxing": "Te₂, Mg₂ at 0.8 Å, Te₂ at 1.6 Å", "on_the_relaxed_bare_face": "each element's outermost atom lies at a depth of 0.0 Å for Te and 1.1 Å for Mg", "hse06_gap_eV": 1.74, "r2scan_rvv10_gap_without_spin_orbit_coupling_eV": 1.33, "spin_orbit_coupling_included": true, "bare_ionisation_energy_eV": 5.52, "bare_electron_affinity_eV": 3.77}, "film": {"formula": "CoSn", "space_group": "P6/mmm", "lattice_lengths_A": [5.231, 5.231, 4.174], "face": "(20-21)", "cells_in_the_ending": 1, "outer_planes_before_relaxing": "Sn, Co₃Sn at 0.3 Å, Sn at 0.7 Å, Sn at 2.0 Å", "on_the_relaxed_bare_face": "each element's outermost atom lies at a depth of 0.0 Å for Sn and 0.5 Å for Co", "note": "The lattice lengths are the unstrained crystal's, and the bare levels the strained film's.", "bare_work_function_eV": 4.72}, "fit": "3 cells of CoSn(20-21) on 3 of MgTe₂(100), with [2-1-1-6] along [011], in 148.8 Å² and 234 atoms; the film is strained by +2.8% and −2.8% in the plane and +0.3% along its normal", "values": {"electron_barrier_eV": 0.89, "hole_barrier_eV": 0.85, "work_of_separation_J_per_m2": 1.03, "shortest_distance_across_A": 2.36, "interface_dipole_eV": 0.05}, "standard_errors": {}, "definitions": {"electron_barrier_eV": "The substrate's conduction edge less the Fermi level.", "hole_barrier_eV": "The Fermi level less the substrate's valence edge.", "work_of_separation_J_per_m2": "The energy to part the interface into two relaxed slabs, with the film still strained.", "shortest_distance_across_A": "The shortest distance between an atom of the substrate and one of the film.", "interface_dipole_eV": "How far joining raises the film's levels against the substrate's, from where a common vacuum level puts them."}, "search": ["the learned potential PET-MAD, with D3's dispersion, relaxed 32 placings, and has a work of separation of 1.07 J/m² for this one", "MgTe₂ ends, before relaxing and in one cell of its face, in Te₂, Mg₂ at 0.8 Å, Te₂ at 1.6 Å", "CoSn ends, before relaxing and in one cell of its face, in Sn, Co₃Sn at 0.3 Å, Sn at 0.7 Å, Sn at 2.0 Å"], "other_endings": [], "bonding": "shortest distance across 2.36 Å (Co–Te, the film's atom first); contacts within 1.17 times their covalent radii and 0.7 Å of both atoms' shortest: Co–Te 6.7 per nm² at 2.36–2.56 Å, Sn–Te 2.7 per nm² at 3.00–3.21 Å", "structure": {"cell_A": [[7.043, 7.043, 0.0], [-14.086, 7.043, 0.0], [0.0, 0.0, 50.4]], "symbols": "Te Te Mg Mg Te Te Te Te Mg Mg Te Te Te Te Mg Mg Te Te Te Te Mg Mg Te Te Te Te Mg Mg Te Te Te Te Mg Mg Te Te Te Te Mg Mg Te Te Te Te Mg Mg Te Te Te Te Mg Mg Te Te Te Te Mg Mg Te Te Te Te Mg Mg Te Te Te Te Mg Mg Te Te Te Te Mg Mg Te Te Te Te Mg Mg Te Te Te Te Mg Mg Te Te Te Te Mg Mg Te Te Te Te Mg Mg Te Te Te Te Mg Mg Te Te Te Te Mg Mg Te Te Te Te Mg Mg Te Te Te Te Mg Mg Te Te Sn Co Co Co Sn Sn Sn Co Co Co Sn Sn Sn Co Co Co Sn Sn Sn Co Co Co Sn Sn Sn Co Co Co Sn Sn Sn Co Co Co Sn Sn Sn Co Co Co Sn Sn Sn Co Co Co Sn Sn Sn Co Co Co Sn Sn Sn Co Co Co Sn Sn Sn Co Co Co Sn Sn Sn Co Co Co Sn Sn Sn Co Co Co Sn Sn Sn Co Co Co Sn Sn Sn Co Co Co Sn Sn Sn Co Co Co Sn Sn Sn Co Co Co Sn Sn Sn Co Co Co Sn Sn", "substrate_atoms": 126, "positions_from_the_learned_potential_A": [[-9.73, 6.11, 7.37], [-0.82, 9.63, 7.36], [-7.18, 7.02, 8.44], [-3.38, 10.53, 8.44], [-4.32, 7.76, 8.89], [-6.24, 11.29, 8.89], [-2.7, 11.39, 11.03], [-0.83, 7.88, 11.03], [-7.0, 10.59, 11.71], [-3.57, 7.07, 11.71], [-4.32, 9.77, 12.55], [-6.25, 13.29, 12.55], [-9.77, 6.25, 14.48], [-0.8, 9.77, 14.48], [-7.04, 7.04, 15.28], [-3.52, 10.56, 15.28], [-4.32, 7.84, 16.07], [-6.25, 11.36, 16.07], [-2.72, 11.36, 18.0], [-0.8, 7.84, 18.0], [-7.04, 10.56, 18.8], [-3.52, 7.04, 18.8], [-4.32, 9.77, 19.6], [-6.25, 13.29, 19.6], [-9.77, 6.25, 21.52], [-0.8, 9.77, 21.52], [-7.04, 7.04, 22.32], [-3.52, 10.56, 22.32], [-4.32, 7.84, 23.12], [-6.25, 11.36, 23.12], [-2.72, 11.36, 25.04], [-0.8, 7.84, 25.04], [-7.08, 10.59, 25.81], [-3.43, 7.01, 25.89], [-4.37, 9.75, 26.54], [-6.21, 13.28, 26.61], [-9.8, 6.21, 28.7], [-0.61, 9.84, 28.6], [-7.01, 7.13, 29.13], [-3.23, 10.54, 28.98], [-4.61, 8.59, 30.47], [-7.16, 11.22, 30.78], [4.35, 6.11, 7.37], [-7.87, 9.63, 7.36], [6.91, 7.02, 8.44], [-10.43, 10.53, 8.44], [-11.36, 7.76, 8.89], [0.8, 4.24, 8.89], [4.34, 4.35, 11.03], [-7.87, 7.88, 11.03], [0.04, 3.55, 11.71], [-10.61, 7.07, 11.71], [2.72, 2.72, 12.55], [0.8, 6.25, 12.55], [4.32, 6.25, 14.48], [-7.84, 9.77, 14.48], [0.0, 0.0, 15.28], [3.52, 3.52, 15.28], [-11.36, 7.84, 16.07], [0.8, 4.32, 16.07], [4.32, 4.32, 18.0], [-7.84, 7.84, 18.0], [-0.0, 3.52, 18.8], [-10.56, 7.04, 18.8], [2.72, 2.72, 19.6], [0.8, 6.25, 19.6], [4.32, 6.25, 21.52], [-7.84, 9.77, 21.52], [0.0, 0.0, 22.32], [3.52, 3.52, 22.32], [-11.36, 7.84, 23.12], [0.8, 4.32, 23.12], [4.32, 4.32, 25.04], [-7.84, 7.84, 25.04], [-0.09, 3.51, 25.9], [-10.53, 7.03, 25.87], [2.66, 2.73, 26.59], [0.91, 6.22, 26.5], [4.17, 6.54, 28.82], [-7.93, 9.68, 28.46], [-0.22, 0.22, 29.06], [3.7, 3.82, 28.98], [-11.64, 7.81, 30.18], [1.86, 4.18, 31.07], [-2.69, 6.11, 7.37], [-0.82, 2.59, 7.36], [-0.14, 7.02, 8.44], [-3.38, 3.49, 8.44], [2.73, 7.76, 8.89], [-6.24, 4.24, 8.89], [-2.7, 4.35, 11.03], [-0.83, 0.83, 11.03], [-7.0, 3.55, 11.71], [3.48, 7.07, 11.71], [-4.32, 2.72, 12.55], [-6.25, 6.25, 12.55], [-2.72, 6.25, 14.48], [-0.8, 2.72, 14.48], [-0.0, 7.04, 15.28], [-3.52, 3.52, 15.28], [2.72, 7.84, 16.07], [-6.25, 4.32, 16.07], [-2.72, 4.32, 18.0], [-0.8, 0.8, 18.0], [-7.04, 3.52, 18.8], [3.52, 7.04, 18.8], [-4.32, 2.72, 19.6], [-6.25, 6.25, 19.6], [-2.72, 6.25, 21.52], [-0.8, 2.72, 21.52], [-0.0, 7.04, 22.32], [-3.52, 3.52, 22.32], [2.72, 7.84, 23.12], [-6.25, 4.32, 23.12], [-2.72, 4.32, 25.04], [-0.8, 0.8, 25.04], [-0.02, 10.57, 25.83], [3.62, 7.06, 25.97], [-4.36, 2.74, 26.62], [-6.19, 6.26, 26.57], [-2.78, 6.5, 28.61], [-0.75, 2.96, 28.72], [-0.2, 5.72, 29.07], [-3.36, 3.86, 29.05], [0.73, 7.66, 30.9], [-6.08, 4.64, 30.12], [-0.41, 5.41, 43.04], [4.0, 5.51, 42.36], [1.82, 6.54, 42.41], [-1.76, 3.27, 42.56], [0.53, 1.98, 42.57], [4.04, 8.04, 42.54], [1.36, 8.55, 41.02], [-1.17, 1.64, 40.62], [-3.46, 2.77, 40.62], [0.03, 6.34, 40.59], [2.34, 5.08, 40.52], [-1.22, 4.15, 40.29], [0.77, 2.28, 38.96], [0.66, 4.78, 38.59], [-1.67, 5.94, 38.58], [1.84, 9.48, 38.64], [4.18, 8.29, 38.64], [0.58, 7.29, 38.3], [2.59, 5.47, 36.96], [2.48, 7.95, 36.63], [4.82, 6.8, 36.65], [1.3, 3.24, 36.64], [-1.04, 4.44, 36.63], [-4.67, 3.39, 36.31], [-2.67, 1.56, 34.94], [-2.72, 4.08, 34.69], [-0.45, 2.96, 34.64], [3.12, 6.41, 34.62], [0.77, 7.61, 34.66], [1.74, 4.24, 34.37], [-0.98, 4.72, 32.74], [3.66, 4.85, 32.76], [1.45, 6.1, 32.7], [-2.15, 2.44, 32.66], [0.34, 1.54, 32.64], [3.74, 7.3, 32.06], [-5.1, 7.76, 43.04], [-0.7, 7.86, 42.36], [-2.88, 8.89, 42.41], [-6.45, 5.62, 42.56], [-4.16, 4.33, 42.57], [-0.65, 10.39, 42.54], [-3.34, 10.9, 41.02], [-5.86, 3.99, 40.62], [-8.15, 5.12, 40.62], [-4.67, 8.69, 40.59], [-2.36, 7.43, 40.52], [-5.92, 6.49, 40.29], [-3.93, 4.63, 38.96], [-4.04, 7.13, 38.59], [-6.37, 8.29, 38.58], [-2.85, 11.83, 38.64], [-0.51, 10.64, 38.64], [-4.12, 9.63, 38.3], [-2.12, 7.79, 36.94], [-2.19, 10.3, 36.67], [0.12, 9.12, 36.63], [-3.4, 5.6, 36.6], [-5.73, 6.76, 36.62], [-9.37, 5.73, 36.3], [-7.35, 3.89, 34.91], [-7.43, 6.38, 34.67], [-5.11, 5.24, 34.64], [-1.63, 8.77, 34.65], [-3.93, 9.92, 34.74], [-2.89, 6.57, 34.21], [-5.62, 7.07, 32.94], [-0.88, 7.26, 32.77], [-3.46, 8.54, 32.71], [-6.78, 4.8, 32.51], [-4.38, 3.66, 32.76], [-1.27, 9.74, 32.24], [-9.8, 10.11, 43.04], [-5.39, 10.2, 42.36], [-7.57, 11.24, 42.41], [-11.15, 7.97, 42.56], [-8.86, 6.67, 42.57], [-5.35, 12.74, 42.54], [6.05, 6.21, 41.02], [-10.56, 6.33, 40.62], [-12.85, 7.46, 40.62], [-9.36, 11.03, 40.59], [-7.05, 9.78, 40.52], [-10.61, 8.84, 40.29], [-8.62, 6.98, 38.96], [-8.73, 9.47, 38.59], [3.02, 3.59, 38.58], [6.54, 7.13, 38.64], [-5.21, 12.98, 38.64], [-8.81, 11.98, 38.3], [-6.81, 10.15, 36.93], [-6.91, 12.65, 36.62], [-4.57, 11.49, 36.66], [-8.07, 7.93, 36.61], [-10.42, 9.12, 36.63], [0.01, 1.07, 36.3], [-12.08, 6.3, 34.96], [-12.12, 8.78, 34.66], [-9.8, 7.59, 34.68], [-6.23, 11.11, 34.58], [-8.61, 12.37, 34.69], [-7.55, 8.91, 34.27], [-10.25, 9.41, 32.96], [-5.89, 9.66, 32.35], [-8.21, 10.83, 32.85], [-11.38, 7.23, 32.59], [-9.01, 6.13, 32.68], [-4.75, 11.82, 32.43]], "relaxed_positions_A": [[-9.73, 6.11, 7.37], [-0.82, 9.63, 7.36], [-7.18, 7.02, 8.44], [-3.38, 10.53, 8.44], [-4.32, 7.76, 8.89], [-6.24, 11.29, 8.89], [-2.7, 11.39, 11.03], [-0.83, 7.88, 11.03], [-7.0, 10.59, 11.71], [-3.57, 7.07, 11.71], [-4.32, 9.77, 12.55], [-6.25, 13.29, 12.55], [-9.77, 6.25, 14.48], [-0.8, 9.77, 14.48], [-7.04, 7.04, 15.28], [-3.52, 10.56, 15.28], [-4.32, 7.84, 16.07], [-6.25, 11.36, 16.07], [-2.72, 11.36, 18.0], [-0.8, 7.84, 18.0], [-7.04, 10.56, 18.8], [-3.52, 7.04, 18.8], [-4.32, 9.77, 19.6], [-6.25, 13.29, 19.6], [-9.77, 6.25, 21.52], [-0.8, 9.77, 21.52], [-7.04, 7.04, 22.32], [-3.52, 10.56, 22.32], [-4.32, 7.84, 23.12], [-6.25, 11.36, 23.12], [-2.72, 11.36, 25.04], [-0.8, 7.84, 25.04], [-7.09, 10.58, 25.82], [-3.44, 7.0, 25.89], [-4.38, 9.74, 26.52], [-6.22, 13.29, 26.62], [-9.81, 6.18, 28.68], [-0.63, 9.82, 28.59], [-7.03, 7.15, 29.16], [-3.27, 10.49, 28.98], [-4.66, 8.6, 30.52], [-7.11, 11.23, 30.89], [4.35, 6.11, 7.37], [-7.87, 9.63, 7.36], [6.91, 7.02, 8.44], [-10.43, 10.53, 8.44], [-11.36, 7.76, 8.89], [0.8, 4.24, 8.89], [4.34, 4.35, 11.03], [-7.87, 7.88, 11.03], [0.04, 3.55, 11.71], [-10.61, 7.07, 11.71], [2.72, 2.72, 12.55], [0.8, 6.25, 12.55], [4.32, 6.25, 14.48], [-7.84, 9.77, 14.48], [0.0, 0.0, 15.28], [3.52, 3.52, 15.28], [-11.36, 7.84, 16.07], [0.8, 4.32, 16.07], [4.32, 4.32, 18.0], [-7.84, 7.84, 18.0], [0.0, 3.52, 18.8], [-10.56, 7.04, 18.8], [2.72, 2.72, 19.6], [0.8, 6.25, 19.6], [4.32, 6.25, 21.52], [-7.84, 9.77, 21.52], [0.0, 0.0, 22.32], [3.52, 3.52, 22.32], [-11.36, 7.84, 23.12], [0.8, 4.32, 23.12], [4.32, 4.32, 25.04], [-7.84, 7.84, 25.04], [-0.08, 3.52, 25.89], [-10.53, 7.02, 25.87], [2.66, 2.73, 26.6], [0.9, 6.23, 26.51], [4.21, 6.57, 28.87], [-7.91, 9.72, 28.52], [-0.17, 0.29, 29.06], [3.7, 3.84, 28.98], [-11.59, 7.76, 30.2], [1.9, 4.15, 31.13], [-2.69, 6.11, 7.37], [-0.82, 2.59, 7.36], [-0.14, 7.02, 8.44], [-3.38, 3.49, 8.44], [2.73, 7.76, 8.89], [-6.24, 4.24, 8.89], [-2.7, 4.35, 11.03], [-0.83, 0.83, 11.03], [-7.0, 3.55, 11.71], [3.48, 7.07, 11.71], [-4.32, 2.72, 12.55], [-6.25, 6.25, 12.55], [-2.72, 6.25, 14.48], [-0.8, 2.72, 14.48], [0.0, 7.04, 15.28], [-3.52, 3.52, 15.28], [2.72, 7.84, 16.07], [-6.25, 4.32, 16.07], [-2.72, 4.32, 18.0], [-0.8, 0.8, 18.0], [-7.04, 3.52, 18.8], [3.52, 7.04, 18.8], [-4.32, 2.72, 19.6], [-6.25, 6.25, 19.6], [-2.72, 6.25, 21.52], [-0.8, 2.72, 21.52], [0.0, 7.04, 22.32], [-3.52, 3.52, 22.32], [2.72, 7.84, 23.12], [-6.25, 4.32, 23.12], [-2.72, 4.32, 25.04], [-0.8, 0.8, 25.04], [-0.01, 10.57, 25.84], [3.62, 7.07, 25.98], [-4.34, 2.75, 26.65], [-6.2, 6.27, 26.59], [-2.81, 6.54, 28.62], [-0.7, 3.04, 28.73], [-0.21, 5.84, 29.09], [-3.36, 3.87, 29.12], [0.77, 7.72, 30.95], [-6.11, 4.65, 30.12], [-0.41, 5.37, 43.08], [4.0, 5.47, 42.4], [1.82, 6.51, 42.45], [-1.75, 3.24, 42.6], [0.53, 1.94, 42.62], [4.04, 8.01, 42.59], [1.36, 8.52, 41.06], [-1.16, 1.6, 40.66], [-3.46, 2.73, 40.66], [0.03, 6.3, 40.63], [2.34, 5.04, 40.56], [-1.22, 4.11, 40.34], [0.77, 2.25, 39.0], [0.66, 4.74, 38.63], [-1.67, 5.9, 38.63], [1.84, 9.44, 38.68], [4.18, 8.25, 38.68], [0.58, 7.25, 38.34], [2.59, 5.42, 36.99], [2.48, 7.91, 36.65], [4.81, 6.77, 36.69], [1.29, 3.2, 36.67], [-1.04, 4.42, 36.66], [-4.68, 3.36, 36.35], [-2.69, 1.52, 34.97], [-2.74, 4.05, 34.73], [-0.47, 2.93, 34.68], [3.11, 6.37, 34.62], [0.77, 7.6, 34.68], [1.72, 4.21, 34.39], [-1.01, 4.73, 32.81], [3.72, 4.83, 32.8], [1.4, 6.04, 32.72], [-2.16, 2.44, 32.71], [0.32, 1.53, 32.67], [3.72, 7.29, 32.08], [-5.1, 7.72, 43.08], [-0.7, 7.82, 42.4], [-2.88, 8.85, 42.45], [-6.45, 5.59, 42.6], [-4.16, 4.29, 42.62], [-0.65, 10.35, 42.59], [-3.34, 10.87, 41.06], [-5.86, 3.95, 40.66], [-8.15, 5.08, 40.66], [-4.67, 8.65, 40.63], [-2.36, 7.39, 40.56], [-5.92, 6.46, 40.34], [-3.93, 4.59, 39.0], [-4.04, 7.09, 38.63], [-6.37, 8.25, 38.63], [-2.85, 11.79, 38.68], [-0.51, 10.6, 38.68], [-4.12, 9.6, 38.34], [-2.13, 7.75, 36.99], [-2.18, 10.26, 36.7], [0.11, 9.09, 36.65], [-3.4, 5.57, 36.61], [-5.72, 6.75, 36.66], [-9.38, 5.69, 36.34], [-7.34, 3.87, 34.93], [-7.44, 6.36, 34.75], [-5.1, 5.23, 34.69], [-1.6, 8.74, 34.71], [-3.92, 9.9, 34.82], [-2.9, 6.57, 34.23], [-5.65, 7.07, 32.98], [-0.9, 7.27, 32.78], [-3.48, 8.59, 32.75], [-6.76, 4.78, 32.54], [-4.38, 3.66, 32.78], [-1.29, 9.77, 32.3], [-9.8, 10.07, 43.08], [-5.39, 10.17, 42.4], [-7.57, 11.2, 42.45], [-11.15, 7.93, 42.6], [-8.86, 6.64, 42.62], [-5.35, 12.7, 42.59], [6.05, 6.17, 41.06], [-10.56, 6.3, 40.66], [-12.85, 7.43, 40.66], [-9.36, 11.0, 40.63], [-7.05, 9.74, 40.56], [-10.61, 8.8, 40.34], [-8.62, 6.94, 39.0], [-8.73, 9.44, 38.63], [3.02, 3.56, 38.63], [6.54, 7.09, 38.68], [-5.21, 12.95, 38.68], [-8.81, 11.94, 38.34], [-6.81, 10.12, 36.96], [-6.91, 12.62, 36.66], [-4.59, 11.47, 36.7], [-8.07, 7.9, 36.64], [-10.43, 9.09, 36.67], [-0.0, 1.04, 36.33], [-12.09, 6.27, 34.95], [-12.15, 8.75, 34.68], [-9.8, 7.56, 34.74], [-6.23, 11.08, 34.6], [-8.57, 12.39, 34.73], [-7.58, 8.89, 34.32], [-10.29, 9.36, 33.01], [-5.95, 9.63, 32.44], [-8.26, 10.82, 32.91], [-11.34, 7.16, 32.61], [-8.94, 6.19, 32.69], [-4.59, 11.67, 32.46]], "largest_force_eV_per_A": 0.021}, "notes_on_the_results": {"warnings": ["The joined cell has rearranged, moving an atom of Te in MgTe₂ by 2.1 Å and an atom of Sn in CoSn by 1.2 Å, and another search could end elsewhere.", "The crystals have begun to react or mix, and the values include that. These atoms have lost at least half of their shortest bonds to their own crystal, and are bonded to the other: 1 Te of MgTe₂ (from Mg to Co)."]}, "run_times": ["structure search with the learned potential PET-MAD and D3 (234 atoms): 511 s on 16 vCPUs (Intel Xeon).", "r²SCAN+rVV10 potentials and edges of a bulk crystal in our DFT code (12 atoms): 6 s on 16 vCPUs (AMD EPYC).", "HSE06 band edges of a bulk crystal in our DFT code (12 atoms): 18 s on 16 vCPUs (AMD EPYC).", "r²SCAN+rVV10 relaxation of a slab in our DFT code, 3 runs (108 to 234 atoms): 178 to 1,583 s each on 16 vCPUs (AMD EPYC).", "r²SCAN+rVV10 single point of a slab in our DFT code (234 atoms): 414 s on 60 vCPUs (AMD EPYC).", "r²SCAN+rVV10 single point of a slab in our DFT code, 2 runs (108 to 126 atoms): 112 to 138 s each on 16 vCPUs (AMD EPYC)."]}